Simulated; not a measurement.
{"reaction": "IrCl(CO)3 + SiCl3 → Ir(CO)3 + SiCl4", "what": "Abstraction in the gas: SiCl3 takes Cl from Ir.", "about": "One reaction of two uncharged molecules in the gas. The first is a precursor for atomic layer or chemical vapour deposition, a fragment of one or the product of its earlier exchanges, and the other a co-reactant, etchant, by-product or radical that it may meet. Such reactions run where doses overlap, and are only analogues of those on a surface. The reaction was listed by rule, so the same pair may react faster in another way, and its molecules may never have been made. Each is taken as a monomer, though some, such as BH3 and many of Al's, dimerise. Formulas show which atoms are joined, and no multiple bonds.", "method": {"program": "PySCF 2.15.1, in Gaussian basis sets with density fitting. Elements beyond Kr have scalar-relativistic core potentials, and lighter ones no relativity.", "search": "The learned potential OrbMol-v2 searched each molecule's shapes, conformers and spins. It sought the path from random guesses with the bonds half made, and by drawing the free molecules together, and followed each saddle down on both sides. Isomers of one complex are taken to interconvert freely.", "structures": "The lowest few forms of each molecule and the lowest path's saddles were relaxed in ωB97X-D3(BJ), in def2-TZVP with def2-SVP on C and H. So were that path's intermediates, and the reactants' complex and the deepest one where the potential binds them by over 34 kJ/mol, in one whole spin. That functional also gave the harmonic vibrations (by finite differences), the dipoles, the Mayer bond orders and the Hirshfeld charges, whose free atoms are spherical, spin-restricted Hartree–Fock ones.", "energies": "Single points on those structures in def2-TZVPD, with no counterpoise correction. ωB97M-V is the main method, and each molecule has the spin that is lowest in it. Open shells are unrestricted, and so is a singlet saddle, pair's complex or molecule with a partly filled d shell, where ωB97X-D3(BJ) finds that lower. Those states were tested for stability only in that functional, from which the others start. The d⁰ molecules of Cr, Ru and Os were tested too, unless a doubt says otherwise, but are taken as open shells only where all four functionals prefer that by 8 kJ/mol or more, since exact exchange favours it. Other singlet molecules are restricted and untested. r²SCAN has no exact exchange, and usually puts barriers too low. Spin–orbit coupling is left out, but for the levels of free O, OH and halogen atoms, which are from separate first-order PBE0 runs in our DFT code.", "CCSD(T)": "On restricted Hartree–Fock orbitals with a frozen core, in def2-TZVPP, plus MP2's change on going to def2-QZVPP. It isn't extrapolated to a complete basis. Transition metals' outer s and p shells, and the d shells of Ga to Br and In to I, are correlated in these valence bases with no counterpoise correction, which overbinds their saddles and complexes (by up to 26 kJ/mol, or 39%, in a few tests in MP2).", "thermal_terms": "Ideal gases at 1 bar, of rigid rotors with unscaled harmonic vibrations, each in one conformer. The entropy of modes under about 100 cm⁻¹ is damped by Grimme's formula. All the methods share these terms.", "rates": "Transition-state theory from the free reactants over each saddle, with Eckart's tunnelling. That is in series with their meeting, as hard spheres 5 Å across, and with the products' parting, by detailed balance with such a meeting (or for a single product, with its falling apart at kT/h). They're forward rates, in the limit of high pressure, with any complex in a steady state. An error of 10 kJ/mol changes one eightfold at 300 °C. The shared entropies' error can be tenfold too, and isn't in the spread."}, "known_errors": ["Against measurements on small molecules, ωB97M-V missed three of our five marks. Its reaction enthalpies are off by 7 kJ/mol on average (8%) in 27 cases with no transition metal, which passed, and by 20 (24%) in 14 with one, which missed. Its 16 rates of abstraction are off threefold on average, which passed. Its 12 other rates are off twentyfold, and their changes between like cases by 106%, which missed. The worst are its only two of transition metals: Ti(NMe2)4 with NH3 is ten million times too slow, for no known reason, and Fe(CO)4 with H2, which changes spin, 20,000 times too fast. Its 20 activation energies are off by 7 kJ/mol (42%), which missed. In that order CCSD(T), which lacks that Ti case, is off by 6%, 16%, elevenfold, eightfold and 21%. Four more cases have no calculated rate. Nearly all the rates are of silanes and germanes, and none is of Mo, W, Ru, Rh or Ir, nor of an exchange between centres, a silylation, an addition to an oxo or a transfer of O.", "In 47 random cases with a rate, most of them small, a separate search from other random starts gave one over ten times higher in 1 (2%), by 300,000 times, and over ten times lower in 2.", "DFT refines only the potential's lowest saddle for a stage, unless that fails. "], "molecules": {"IrCl(CO)3": {"spin": "singlet", "reacting_bonds": ["Ir–Cl 2.33 Å, order 0.75"], "charges_e": ["Ir -0.00"], "dipole_D": 2.78, "symmetry_number": 2}, "SiCl3": {"spin": "doublet", "dipole_D": 0.59, "symmetry_number": 3}, "Ir(CO)3": {"spin": "doublet", "charges_e": ["Ir -0.07"], "dipole_D": 0.44, "symmetry_number": 2}, "SiCl4": {"spin": "singlet", "reacting_bonds": ["Si–Cl 2.02 Å, order 1.25"], "charges_e": ["Si +0.34"], "dipole_D": 0.01, "symmetry_number": 12}}, "reaction_enthalpy_at_298_K_kJ_mol": {"ωB97M-V": -73.1, "PW6B95-D3(BJ)": -67.0, "PBE0-D3(BJ)": -66.7, "r²SCAN-D4": -66.0, "CCSD(T)": -66.3, "range": "7.1 kJ/mol, 10% of their mean size", "signs": "agree"}, "of_which_zero_point_kJ_mol": -1.0, "reaction_entropy_at_298_K_J_mol_K": -13.8, "ωB97M-V_reaction_free_energy_at_1_bar_kJ_mol": {"100 °C": -68.2, "200 °C": -67.2, "300 °C": -66.2, "400 °C": -65.3}, "paths": [{"whole_spin": "doublet", "tries": 264, "path": "The lowest found. A lower one may exist.", "stages": [{"saddle_between": "the reactants' complex and the products' complex, by descents in DFT", "imaginary_mode_cm-1": "87i", "enthalpy_over_the_free_reactants_at_298_K_kJ_mol": {"ωB97M-V": -60.2, "PW6B95-D3(BJ)": -55.8, "PBE0-D3(BJ)": -58.5, "r²SCAN-D4": -56.6, "range": "4.4 kJ/mol, 8% of their mean size", "signs": "agree"}, "of_which_zero_point_kJ_mol": 1.0, "entropy_at_298_K_J_mol_K": -190.8, "parting": ["Ir–Cl 2.54 Å, order 0.25"], "forming": ["Si–Cl 2.09 Å, order 1.05"], "other_bonds_between_the_two": ["Ir–Si 2.82 Å, order 0.30"], "charge_on_the_first_reactants_atoms_e": -0.03, "spin_on_them": 0.93, "structure_Å": "Ir 0.00 0.00 0.00; C 0.88 -0.04 1.74; O 1.43 0.02 2.74; C 0.17 1.84 -0.23; O 0.22 2.98 -0.33; C -1.52 -0.19 -1.21; O -2.39 -0.21 -1.95; Cl 0.95 -2.27 -0.66; Cl 1.21 0.13 -3.21; Si 2.11 -0.85 -1.68; Cl 3.37 -2.13 -2.66; Cl 3.37 0.25 -0.55"}], "lowest_complexes_found": [{"what": "the reactants' complex", "enthalpy_over_the_free_reactants_at_298_K_kJ_mol": {"ωB97M-V": -167.6, "PW6B95-D3(BJ)": -151.2, "PBE0-D3(BJ)": -160.2, "r²SCAN-D4": -155.8, "range": "16.4 kJ/mol, 10% of their mean size", "signs": "agree"}, "entropy_at_298_K_J_mol_K": -180.8, "parting": ["Ir–Cl 2.34 Å, order 0.77"], "forming": ["Si–Cl 3.33 Å, order 0.06"], "other_bonds_between_the_two": ["Ir–Si 2.36 Å, order 0.73"], "charge_on_the_first_reactants_atoms_e": 0.12, "spin_on_them": 0.81}]}], "rates": {"°C": [100, 200, 300, 400], "log10_rate_constant_cm3_per_molecule_and_s": {"ωB97M-V": [-9.7, -10.0, -10.9, -11.6], "PW6B95-D3(BJ)": [-9.7, -10.3, -11.3, -11.9], "PBE0-D3(BJ)": [-9.7, -10.1, -11.0, -11.7], "r²SCAN-D4": [-9.7, -10.3, -11.2, -11.9], "range": [0.0, 0.3, 0.4, 0.3]}, "ωB97M-V_log10_chance_per_collision": [0.0, -0.4, -1.3, -2.1], "ωB97M-V_limited_at_300_°C_by": "a saddle", "ωB97M-V_tunnelling_factor_at_the_highest_saddle": [1.0, 1.0, 1.0, 1.0]}, "doubts": ["An open 5d shell has strong spin–orbit coupling, which is left out, and can move these energies by tens of kJ/mol.", "Some of these results are doubtful; see the notes after them."], "notes_on_the_results": {"doubts": ["Its highest saddle lies below the free reactants in electronic energy, where transition-state theory overstates the rate. No barrier was sought on the way into the complex before it."]}, "run_times": ["search over shapes, conformers and spins, with the learned potential OrbMol-v2, 4 runs (4 to 8 atoms): 10 to 31 s each on 4 vCPUs (AMD EPYC, Intel Xeon).", "ωB97X-D3(BJ) relaxations and vibrations, and single points in four functionals, in PySCF, 2 runs (7 to 8 atoms): 738 to 3,676 s each on 16 vCPUs (AMD EPYC, Intel Xeon).", "ωB97X-D3(BJ) relaxations and vibrations, and single points in four functionals, in PySCF (4 atoms): 217 s on 4 vCPUs (AMD EPYC).", "ωB97X-D3(BJ) relaxations and vibrations, and single points in four functionals, in PySCF (5 atoms): 105 s on 8 vCPUs (AMD EPYC).", "search for a reaction's path, with the learned potential OrbMol-v2, 2 runs (12 atoms): 253 to 609 s each on 16 vCPUs (AMD EPYC, Intel Xeon).", "ωB97X-D3(BJ) saddle search and vibrations, and single points in four functionals, in PySCF (12 atoms): 7,750 s on 16 vCPUs (AMD EPYC).", "ωB97X-D3(BJ) relaxation of a complex, its vibrations, and single points in four functionals, in PySCF (12 atoms): 2,446 s on 16 vCPUs (AMD EPYC).", "CCSD(T) in a triple-zeta basis, and MP2 in that and a quadruple-zeta one, in PySCF, 2 runs (7 to 8 atoms): 1,254 to 3,287 s each on 16 vCPUs (AMD EPYC).", "CCSD(T) in a triple-zeta basis, and MP2 in that and a quadruple-zeta one, in PySCF, 2 runs (4 to 5 atoms): 164 to 302 s each on 8 vCPUs (AMD EPYC)."]}